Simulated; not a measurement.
{"material": "P4/nmm PrOBr(001) on Ia-3 Lu₂O₃(110)", "family": "junctions of semiconductors and insulators", "design": {"substrate": "Lu2O3", "film": "PrOBr", "fit": 1}, "method": "One abrupt interface between two stoichiometric slabs in vacuum, at 0 K, with the film strained to the substrate. Indices are on the axes of each space group's standard setting. Each crystal was relaxed beforehand in r²SCAN+rVV10 in VASP. The learned potential PET-MAD ranked its faces and endings, and with D3 chose the arrangement, and but for magnetic metals and some other magnets set the film's thinning and inner displacements and each slab's far face, which DFT holds as they are. r²SCAN+rVV10 in our DFT code (PAW, 480 eV, dipole correction) relaxed up to 6 Å on each side of the interface, and the same atoms of each slab alone, for up to three pairs of endings. The values are those of the pair with the highest work of separation less the cost of its two cuts, which is the potential's less what the bare slabs gain in DFT. Band edges are those of the unstrained bulk crystals in HSE06, plus any spin–orbit shift from r²SCAN in VASP, lined up by the atoms' potentials in each slab's middle, and followed to the interface along any field there.", "check_against_measurements": {"summary": "The valence offsets were compared with published measurements on 103 pairs, whatever face was measured, and the conduction offsets on 40, many of them derived from measured gaps. They were 0.91 and 0.93 eV off (root mean square). Half of the valence offsets were within 0.38 eV, but 19 missed by over 1 eV, and the worst by 3.9 eV. Sorted afterwards, those with a face that is said to be made neutral by a partly filled plane, or with a warning of a field, did no better than predicting no change, and those with a gap of over 6 eV were about 1.2 eV off. The work and the dipole are unchecked. About a fifth of the library was added after this comparison: most of its magnets, ordered alloys and semimetals, every crystal of over 24 atoms, and those with Pr, Nd or a noble gas.", "properties": {"valence offset": {"bar": "missed, with a mean error in a change of 0.92 eV, against a bar of 0.35 and 1.76 for predicting no change", "least_change_taken_as_resolved": "0.95 eV"}, "conduction offset": {"bar": "missed, with a mean error in a change of 0.70 eV, against a bar of 0.35 and 1.42 for predicting no change", "least_change_taken_as_resolved": "0.95 eV"}}}, "warnings": ["The 4f electrons of Pr and Lu are held in the core, as for a trivalent atom, by pslibrary's PAW files with an added f projector that was set by agreement with VASP.", "Only those faces of Lu₂O₃ that have small cells were tried, so it may have one of lower energy.", "In real PrOBr, 4f levels can lie inside this gap, which may then be narrower by over 1 eV, with a higher valence edge, and neither code has them.", "Nothing tests how far the two crystals would react in time, or whether this interface could be grown. Other faces, endings or oxygen contents can give very different values."], "caution": "Some of these results are doubtful; see the notes after them.", "substrate": {"formula": "Lu2O3", "space_group": "Ia-3", "face": "(110)", "cells_in_the_ending": 1, "outer_planes_before_relaxing": "LuO₃, Lu₃O₂ at 0.4 Å, O at 0.6 Å, Lu₃O₃ at 2.0 Å", "on_the_relaxed_bare_face": "each element's outermost atom lies at a depth of 0.0 Å for O and 0.2 Å for Lu", "hse06_gap_eV": 5.72, "r2scan_rvv10_gap_without_spin_orbit_coupling_eV": 4.64, "spin_orbit_coupling_included": true, "bare_ionisation_energy_eV": 6.21, "bare_electron_affinity_eV": 0.49}, "film": {"formula": "PrOBr", "space_group": "P4/nmm", "face": "(001)", "cells_in_the_ending": 1, "outer_planes_before_relaxing": "Br, Pr at 1.5 Å, O₂ at 2.7 Å", "on_the_relaxed_bare_face": "each element's outermost atom lies at a depth of 0.0 Å for Br, 1.6 Å for Pr and 2.8 Å for O", "note": "The lattice lengths are the unstrained crystal's, and the bare levels the strained film's.", "hse06_gap_eV": 5.38, "r2scan_rvv10_gap_without_spin_orbit_coupling_eV": 4.8, "spin_orbit_coupling_included": true, "bare_ionisation_energy_eV": 7.66, "bare_electron_affinity_eV": 2.28}, "fit": "9 cells of PrOBr(001) on 2 of Lu₂O₃(110), with [120] along [1-1-1], in 148.3 Å² and 362 atoms; the film is strained by +1.9% and −3.9% in the plane and +2.2% along its normal", "values": {"valence_offset_eV": -1.51, "conduction_offset_eV": -1.85, "work_of_separation_J_per_m2": 0.32, "shortest_distance_across_A": 3.05, "interface_dipole_eV": -0.06, "alignment": "staggered (type II), with the lower conduction edge in PrOBr and the higher valence edge in Lu₂O₃"}, "standard_errors": {"valence_offset_eV": 0.08, "conduction_offset_eV": 0.08, "interface_dipole_eV": 0.02, "shortest_distance_across_A": 0.03}, "definitions": {"valence_offset_eV": "The film's valence edge less the substrate's.", "conduction_offset_eV": "The film's conduction edge less the substrate's.", "work_of_separation_J_per_m2": "The energy to part the interface into two relaxed slabs, with the film still strained.", "shortest_distance_across_A": "The shortest distance between an atom of the substrate and one of the film.", "interface_dipole_eV": "How far joining raises the film's levels against the substrate's, from where a common vacuum level puts them.", "standard_errors": "Rough allowances for tied endings, a field in a slab, charge in r²SCAN's bands or a semimetal's gap on the k-mesh. They aren't statistical, and leave out the method's own error."}, "search": ["the learned potential PET-MAD, with D3's dispersion, relaxed 32 placings of 2 pairs of endings, and has a work of separation of 0.50 J/m² for this one", "Lu₂O₃ ends, before relaxing and in one cell of its face, in LuO₃, Lu₃O₂ at 0.4 Å, O at 0.6 Å, Lu₃O₃ at 2.0 Å", "PrOBr ends, before relaxing and in one cell of its face, in Br, Pr at 1.5 Å, O₂ at 2.7 Å", "the potential has no spin, and was given La in place of Pr"], "other_endings": ["in the same DFT with Lu₂O₃ ending in Lu₃O₃, LuO₃ at 0.4 Å, LuO₃ at 1.8 Å, Lu₃O₂ at 2.2 Å, which ranks 0.00 J/m² behind: valence offset −1.67 eV, conduction offset −2.01 eV, dipole −0.01 eV and work of separation 0.33 J/m², with a bare ionisation energy of 6.00 eV for Lu₂O₃ and Br–Lu nearest across (its joined cell's furthest atom, of O, moved 0.30 Å)", "another pair of endings ties with the first, in this ranking or in the potential's alone, so its values could have come first"], "bonding": "shortest distance across 3.05 Å (Br–Lu, the film's atom first); contacts within 1.17 times their covalent radii and 0.7 Å of both atoms' shortest: Br–Lu 4.7 per nm² at 3.05–3.46 Å", "structure": {"cell_A": [[8.868, 0.0, 0.0], [2.956, 16.721, 0.0], [0.0, 0.0, 53.76]], "symbols": "Lu O O O Lu Lu O O O Lu O Lu O O Lu Lu O O Lu O Lu O O O Lu Lu O O O Lu O Lu O O Lu Lu O O Lu O Lu O O O Lu Lu O O O Lu O Lu O O Lu Lu O O Lu O Lu O O O Lu Lu O O O Lu O Lu O O Lu Lu O O Lu O Lu O O O Lu Lu O O O Lu O Lu O O Lu Lu O O Lu O Lu O O O Lu Lu O O O Lu O Lu O O Lu Lu O O Lu O Lu O O O Lu Lu O O O Lu O Lu O O Lu Lu O O Lu O Lu O O O Lu Lu O O O Lu O Lu O O Lu Lu O O Lu O Lu O O O Lu Lu O O O Lu O Lu O O Lu Lu O O Lu O Lu O O O Lu Lu O O O Lu O Lu O O Lu Lu O O Lu O Br Pr O O Pr Br Br Pr O O Pr Br Br Pr O O Pr Br Br Pr O O Pr Br Br Pr O O Pr Br Br Pr O O Pr Br Br Pr O O Pr Br Br Pr O O Pr Br Br Pr O O Pr Br Br Pr O O Pr Br Br Pr O O Pr Br Br Pr O O Pr Br Br Pr O O Pr Br Br Pr O O Pr Br Br Pr O O Pr Br Br Pr O O Pr Br Br Pr O O Pr Br Br Pr O O Pr Br Br Pr O O Pr Br Br Pr O O Pr Br Br Pr O O Pr Br Br Pr O O Pr Br Br Pr O O Pr Br Br Pr O O Pr Br Br Pr O O Pr Br Br Pr O O Pr Br Br Pr O O Pr Br", "substrate_atoms": 200, "positions_from_the_learned_potential_A": [[1.67, 4.94, 6.88], [5.23, 7.74, 6.81], [4.97, 0.75, 6.81], [3.8, 4.96, 6.89], [4.21, 2.81, 7.07], [7.16, 7.02, 7.09], [6.28, 3.16, 7.2], [1.95, 2.93, 7.15], [8.43, 5.33, 6.98], [7.05, 1.13, 7.25], [8.13, 8.27, 8.42], [4.24, 6.38, 8.39], [1.95, 6.17, 8.55], [8.4, 2.19, 8.7], [7.43, 4.14, 8.64], [7.36, 16.69, 8.72], [6.37, 6.11, 8.82], [3.9, 2.1, 9.06], [1.64, 1.95, 9.02], [6.57, 0.08, 9.08], [7.58, 7.15, 10.38], [6.37, 3.15, 10.43], [3.95, 5.44, 10.4], [8.42, 5.08, 10.52], [1.68, 5.51, 10.61], [7.56, 1.33, 10.59], [1.97, 3.37, 10.68], [9.68, 7.6, 10.77], [0.82, 0.75, 10.78], [4.25, 3.29, 10.83], [3.79, 8.36, 12.1], [7.19, 4.32, 12.18], [6.62, 6.5, 12.19], [3.66, 1.77, 12.34], [4.43, 6.27, 12.42], [1.48, 2.09, 12.42], [8.16, 2.41, 12.51], [2.25, 6.04, 12.66], [1.67, 8.22, 12.66], [5.08, 4.18, 12.74], [7.59, 0.91, 13.99], [2.12, 3.41, 14.07], [8.04, 4.95, 14.08], [0.97, 0.82, 14.15], [7.19, 7.04, 14.23], [4.24, 2.86, 14.23], [9.32, 7.46, 14.31], [4.94, 7.13, 14.39], [5.46, 1.05, 14.4], [1.28, 5.36, 14.47], [5.21, 4.09, 15.72], [1.28, 2.23, 15.8], [7.9, 2.05, 15.81], [2.51, 6.41, 15.96], [4.43, -0.0, 16.04], [7.39, 4.18, 16.04], [3.4, 1.95, 16.13], [6.88, 6.31, 16.28], [4.63, 6.13, 16.28], [9.57, 4.27, 16.36], [4.63, 3.0, 17.61], [9.32, 7.31, 17.69], [0.97, 1.23, 17.7], [5.46, 0.9, 17.77], [7.59, 1.32, 17.85], [1.67, 5.5, 17.85], [4.94, 7.54, 17.93], [6.74, 3.41, 18.01], [3.79, 4.95, 18.02], [7.19, 7.45, 18.09], [0.83, 4.19, 19.36], [4.24, 0.16, 19.46], [3.69, 2.35, 19.45], [6.62, 5.94, 19.61], [1.49, 2.09, 19.7], [4.44, 6.28, 19.7], [2.25, 6.6, 19.76], [8.17, 1.84, 19.94], [7.6, 4.03, 19.92], [5.08, 16.71, 19.99], [1.72, 5.14, 21.32], [5.05, 7.61, 21.39], [5.16, 0.79, 21.32], [3.94, 5.03, 21.42], [4.31, 2.9, 21.56], [7.16, 7.03, 21.65], [6.46, 3.28, 21.68], [2.03, 2.96, 21.66], [8.44, 5.23, 21.7], [7.32, 1.22, 21.96], [8.12, 8.37, 23.0], [4.19, 6.53, 23.1], [2.0, 6.31, 23.07], [8.6, 2.37, 23.36], [7.49, 4.23, 23.26], [1.49, 8.42, 23.27], [6.2, 5.86, 23.35], [3.97, 2.12, 23.52], [1.84, 1.92, 23.47], [6.61, 0.03, 23.62], [7.58, 13.3, 6.88], [11.14, 16.1, 6.81], [2.01, 9.11, 6.81], [9.72, 13.32, 6.89], [10.13, 11.17, 7.07], [4.2, 15.38, 7.09], [3.32, 11.52, 7.2], [7.86, 11.29, 7.15], [5.47, 13.69, 6.98], [4.1, 9.49, 7.25], [5.17, 16.63, 8.42], [10.15, 14.74, 8.39], [7.86, 14.53, 8.55], [5.45, 10.55, 8.7], [4.47, 12.5, 8.64], [10.31, 8.33, 8.72], [3.42, 14.47, 8.82], [9.82, 10.46, 9.06], [7.55, 10.31, 9.02], [3.61, 8.45, 9.08], [4.62, 15.51, 10.38], [3.41, 11.51, 10.43], [9.87, 13.8, 10.4], [5.47, 13.44, 10.52], [7.59, 13.87, 10.61], [4.61, 9.69, 10.59], [7.88, 11.73, 10.68], [6.72, 15.96, 10.77], [6.73, 9.11, 10.78], [10.16, 11.65, 10.83], [9.7, 16.72, 12.1], [4.24, 12.68, 12.18], [3.66, 14.86, 12.19], [9.57, 10.13, 12.34], [10.35, 14.63, 12.42], [7.39, 10.45, 12.42], [5.21, 10.77, 12.51], [8.16, 14.4, 12.66], [7.59, 16.58, 12.66], [10.99, 12.55, 12.74], [4.63, 9.27, 13.99], [8.04, 11.77, 14.07], [5.08, 13.31, 14.08], [6.88, 9.18, 14.15], [4.24, 15.4, 14.23], [10.15, 11.22, 14.23], [6.36, 15.82, 14.31], [10.85, 15.49, 14.39], [2.51, 9.41, 14.4], [7.19, 13.72, 14.47], [2.25, 12.45, 15.72], [7.19, 10.59, 15.8], [4.94, 10.41, 15.81], [8.42, 14.77, 15.96], [10.35, 8.36, 16.04], [4.43, 12.54, 16.04], [9.32, 10.31, 16.13], [3.93, 14.68, 16.28], [10.54, 14.49, 16.28], [6.62, 12.63, 16.36], [10.54, 11.36, 17.61], [6.36, 15.67, 17.69], [6.88, 9.59, 17.7], [2.51, 9.26, 17.77], [4.63, 9.68, 17.85], [7.59, 13.86, 17.85], [10.85, 15.9, 17.93], [3.79, 11.78, 18.01], [9.7, 13.31, 18.02], [4.24, 15.81, 18.09], [6.71, 12.54, 19.32], [10.14, 8.51, 19.46], [9.55, 10.69, 19.41], [3.66, 14.3, 19.59], [7.37, 10.44, 19.68], [10.35, 14.65, 19.68], [8.16, 14.96, 19.73], [5.17, 10.19, 19.91], [4.62, 12.4, 19.9], [8.02, 8.34, 20.02], [7.59, 13.48, 21.25], [10.98, 15.96, 21.36], [2.1, 9.16, 21.34], [9.83, 13.37, 21.35], [10.13, 11.25, 21.52], [4.22, 15.4, 21.61], [3.4, 11.66, 21.6], [7.88, 11.32, 21.6], [5.44, 13.57, 21.68], [4.27, 9.58, 21.88], [2.29, 0.01, 22.89], [10.11, 14.82, 23.01], [7.9, 14.64, 22.94], [5.54, 10.76, 23.19], [4.39, 12.56, 23.19], [4.51, 0.01, 23.19], [3.27, 14.33, 23.34], [9.75, 10.61, 23.51], [7.63, 10.32, 23.42], [3.59, 8.51, 23.61], [7.43, 8.17, 46.95], [8.42, 5.39, 45.32], [6.61, 6.32, 44.09], [9.24, 7.24, 44.1], [7.43, 8.17, 42.86], [8.42, 5.38, 41.32], [7.43, 8.17, 39.25], [8.41, 5.38, 37.72], [6.61, 6.31, 36.52], [9.24, 7.24, 36.52], [7.43, 8.17, 35.32], [8.42, 5.38, 33.79], [7.43, 8.17, 31.72], [8.41, 5.38, 30.27], [6.61, 6.3, 28.99], [9.23, 7.22, 28.99], [7.43, 8.13, 27.8], [8.39, 5.34, 26.02], [9.07, 11.89, 46.95], [10.06, 9.1, 45.32], [8.25, 10.03, 44.09], [2.01, 10.96, 44.1], [9.07, 11.89, 42.86], [10.06, 9.1, 41.32], [9.07, 11.88, 39.25], [10.06, 9.1, 37.72], [8.25, 10.03, 36.52], [2.01, 10.96, 36.52], [9.07, 11.88, 35.32], [10.06, 9.1, 33.79], [9.07, 11.88, 31.72], [10.06, 9.1, 30.23], [8.27, 10.03, 28.97], [2.03, 10.95, 28.95], [9.1, 11.88, 27.76], [10.05, 8.95, 26.21], [3.82, 10.03, 46.95], [4.8, 7.24, 45.32], [3.0, 8.17, 44.09], [5.63, 9.1, 44.1], [3.82, 10.03, 42.86], [4.8, 7.24, 41.32], [3.82, 10.03, 39.25], [4.8, 7.24, 37.72], [3.0, 8.17, 36.52], [5.62, 9.1, 36.52], [3.82, 10.03, 35.32], [4.8, 7.24, 33.79], [3.82, 10.03, 31.72], [4.79, 7.23, 30.24], [3.0, 8.16, 28.98], [5.63, 9.09, 28.97], [3.83, 9.98, 27.75], [4.82, 7.14, 26.18], [10.71, 15.61, 46.95], [2.83, 12.82, 45.32], [9.9, 13.75, 44.09], [3.66, 14.67, 44.1], [10.71, 15.6, 42.86], [2.83, 12.81, 41.32], [10.72, 15.6, 39.25], [2.83, 12.81, 37.72], [9.89, 13.74, 36.52], [3.65, 14.67, 36.52], [10.71, 15.6, 35.32], [2.83, 12.81, 33.79], [10.72, 15.6, 31.72], [2.85, 12.82, 30.19], [9.92, 13.75, 28.91], [3.66, 14.68, 28.91], [10.71, 15.65, 27.7], [2.97, 12.64, 26.02], [5.46, 13.75, 46.95], [6.44, 10.96, 45.32], [4.64, 11.89, 44.09], [7.27, 12.82, 44.1], [5.46, 13.75, 42.86], [6.45, 10.96, 41.32], [5.46, 13.74, 39.25], [6.44, 10.96, 37.72], [4.64, 11.88, 36.52], [7.26, 12.81, 36.52], [5.46, 13.74, 35.32], [6.45, 10.96, 33.79], [5.46, 13.74, 31.72], [6.45, 10.96, 30.22], [4.66, 11.88, 28.94], [7.29, 12.81, 28.96], [5.48, 13.75, 27.77], [6.57, 10.91, 26.15], [0.53, 2.6, 46.95], [4.47, 16.53, 45.32], [8.58, 0.74, 44.09], [2.34, 1.67, 44.1], [0.53, 2.6, 42.86], [4.47, 16.53, 41.32], [0.53, 2.59, 39.25], [4.47, 16.53, 37.72], [8.58, 0.74, 36.52], [2.34, 1.67, 36.52], [0.53, 2.6, 35.32], [4.47, 16.53, 33.79], [0.53, 2.59, 31.72], [4.47, 16.54, 30.21], [8.57, 0.73, 28.96], [2.33, 1.68, 28.97], [0.49, 2.62, 27.78], [4.46, 16.66, 26.06], [4.15, 0.74, 46.95], [8.09, 14.68, 45.32], [6.28, 15.61, 44.09], [8.91, 16.53, 44.1], [4.14, 0.74, 42.86], [8.09, 14.67, 41.32], [4.15, 0.74, 39.25], [8.09, 14.67, 37.72], [6.28, 15.6, 36.52], [8.91, 16.53, 36.52], [4.14, 0.74, 35.32], [8.09, 14.67, 33.79], [4.15, 0.74, 31.72], [8.11, 14.68, 30.19], [6.29, 15.61, 28.95], [8.91, 16.54, 28.94], [4.14, 0.78, 27.76], [8.1, 14.68, 26.11], [2.18, 6.32, 46.95], [3.16, 3.53, 45.32], [1.36, 4.46, 44.09], [3.99, 5.39, 44.1], [2.17, 6.31, 42.86], [3.16, 3.52, 41.32], [2.18, 6.31, 39.25], [3.16, 3.53, 37.72], [1.35, 4.45, 36.52], [3.98, 5.38, 36.52], [2.17, 6.31, 35.32], [3.16, 3.52, 33.79], [2.18, 6.31, 31.72], [3.14, 3.53, 30.25], [1.33, 4.45, 28.99], [3.97, 5.37, 28.99], [2.16, 6.29, 27.78], [3.01, 3.62, 26.07], [5.79, 4.46, 46.95], [6.77, 1.67, 45.32], [4.97, 2.6, 44.09], [7.6, 3.53, 44.1], [5.79, 4.46, 42.86], [6.77, 1.67, 41.32], [5.79, 4.45, 39.25], [6.77, 1.67, 37.72], [4.97, 2.6, 36.52], [7.59, 3.52, 36.52], [5.79, 4.45, 35.32], [6.77, 1.67, 33.79], [5.79, 4.45, 31.72], [6.76, 1.67, 30.23], [4.94, 2.6, 28.98], [7.58, 3.53, 29.0], [5.77, 4.45, 27.78], [6.69, 1.83, 26.16]], "relaxed_positions_A": [[1.67, 4.94, 6.88], [5.23, 7.74, 6.81], [4.97, 0.75, 6.81], [3.8, 4.96, 6.89], [4.21, 2.81, 7.07], [7.16, 7.02, 7.09], [6.28, 3.16, 7.2], [1.95, 2.93, 7.15], [8.43, 5.33, 6.98], [7.05, 1.13, 7.25], [8.13, 8.27, 8.42], [4.24, 6.38, 8.39], [1.95, 6.17, 8.55], [8.4, 2.19, 8.7], [7.43, 4.14, 8.64], [7.36, 16.69, 8.72], [6.37, 6.11, 8.82], [3.9, 2.1, 9.06], [1.64, 1.95, 9.02], [6.57, 0.08, 9.08], [7.58, 7.15, 10.38], [6.37, 3.15, 10.43], [3.95, 5.44, 10.4], [8.42, 5.08, 10.52], [1.68, 5.51, 10.61], [7.56, 1.33, 10.59], [1.97, 3.37, 10.68], [9.68, 7.6, 10.77], [0.82, 0.75, 10.78], [4.25, 3.29, 10.83], [3.79, 8.36, 12.1], [7.19, 4.32, 12.18], [6.62, 6.5, 12.19], [3.66, 1.77, 12.34], [4.43, 6.27, 12.42], [1.48, 2.09, 12.42], [8.16, 2.41, 12.51], [2.25, 6.04, 12.66], [1.67, 8.22, 12.66], [5.08, 4.18, 12.74], [7.59, 0.91, 13.99], [2.12, 3.41, 14.07], [8.04, 4.95, 14.08], [0.97, 0.82, 14.15], [7.19, 7.04, 14.23], [4.24, 2.86, 14.23], [9.32, 7.46, 14.31], [4.94, 7.13, 14.39], [5.46, 1.05, 14.4], [1.28, 5.36, 14.47], [5.21, 4.09, 15.72], [1.28, 2.23, 15.8], [7.9, 2.05, 15.81], [2.51, 6.41, 15.96], [4.43, 0.0, 16.04], [7.39, 4.18, 16.04], [3.4, 1.95, 16.13], [6.88, 6.31, 16.28], [4.63, 6.13, 16.28], [9.57, 4.27, 16.36], [4.63, 3.0, 17.61], [9.32, 7.31, 17.69], [0.97, 1.23, 17.7], [5.46, 0.9, 17.77], [7.59, 1.32, 17.85], [1.67, 5.5, 17.85], [4.94, 7.54, 17.93], [6.74, 3.41, 18.01], [3.79, 4.95, 18.02], [7.19, 7.45, 18.09], [0.83, 4.19, 19.36], [4.24, 0.15, 19.41], [3.68, 2.33, 19.43], [6.61, 5.95, 19.61], [1.49, 2.09, 19.65], [4.44, 6.28, 19.66], [2.26, 6.61, 19.74], [8.18, 1.86, 19.93], [7.61, 4.03, 19.89], [5.07, 16.72, 19.98], [1.72, 5.13, 21.26], [5.06, 7.6, 21.35], [5.16, 0.81, 21.27], [3.92, 5.02, 21.37], [4.29, 2.89, 21.49], [7.16, 7.04, 21.57], [6.44, 3.28, 21.63], [2.04, 2.95, 21.6], [8.43, 5.24, 21.66], [7.29, 1.22, 21.89], [8.11, 8.35, 22.97], [4.19, 6.52, 22.99], [2.0, 6.32, 22.99], [8.58, 2.38, 23.3], [7.47, 4.23, 23.16], [1.49, 8.41, 23.18], [6.19, 5.86, 23.31], [3.93, 2.1, 23.47], [1.82, 1.9, 23.36], [6.58, 0.04, 23.55], [7.58, 13.3, 6.88], [11.14, 16.1, 6.81], [2.01, 9.11, 6.81], [9.72, 13.32, 6.89], [10.13, 11.17, 7.07], [4.2, 15.38, 7.09], [3.32, 11.52, 7.2], [7.86, 11.29, 7.15], [5.47, 13.69, 6.98], [4.1, 9.49, 7.25], [5.17, 16.63, 8.42], [10.15, 14.74, 8.39], [7.86, 14.53, 8.55], [5.45, 10.55, 8.7], [4.47, 12.5, 8.64], [10.31, 8.33, 8.72], [3.42, 14.47, 8.82], [9.82, 10.46, 9.06], [7.55, 10.31, 9.02], [3.61, 8.45, 9.08], [4.62, 15.51, 10.38], [3.41, 11.51, 10.43], [9.87, 13.8, 10.4], [5.47, 13.44, 10.52], [7.59, 13.87, 10.61], [4.61, 9.69, 10.59], [7.88, 11.73, 10.68], [6.72, 15.96, 10.77], [6.73, 9.11, 10.78], [10.16, 11.65, 10.83], [9.7, 16.72, 12.1], [4.24, 12.68, 12.18], [3.66, 14.86, 12.19], [9.57, 10.13, 12.34], [10.35, 14.63, 12.42], [7.39, 10.45, 12.42], [5.21, 10.77, 12.51], [8.16, 14.4, 12.66], [7.59, 16.58, 12.66], [10.99, 12.55, 12.74], [4.63, 9.27, 13.99], [8.04, 11.77, 14.07], [5.08, 13.31, 14.08], [6.88, 9.18, 14.15], [4.24, 15.4, 14.23], [10.15, 11.22, 14.23], [6.36, 15.82, 14.31], [10.85, 15.49, 14.39], [2.51, 9.41, 14.4], [7.19, 13.72, 14.47], [2.25, 12.45, 15.72], [7.19, 10.59, 15.8], [4.94, 10.41, 15.81], [8.42, 14.77, 15.96], [10.35, 8.36, 16.04], [4.43, 12.54, 16.04], [9.32, 10.31, 16.13], [3.93, 14.68, 16.28], [10.54, 14.49, 16.28], [6.62, 12.63, 16.36], [10.54, 11.36, 17.61], [6.36, 15.67, 17.69], [6.88, 9.59, 17.7], [2.51, 9.26, 17.77], [4.63, 9.68, 17.85], [7.59, 13.86, 17.85], [10.85, 15.9, 17.93], [3.79, 11.78, 18.01], [9.7, 13.31, 18.02], [4.24, 15.81, 18.09], [6.72, 12.54, 19.32], [10.13, 8.51, 19.42], [9.55, 10.67, 19.4], [3.66, 14.31, 19.59], [7.37, 10.44, 19.63], [10.35, 14.64, 19.64], [8.16, 14.96, 19.72], [5.2, 10.22, 19.91], [4.64, 12.4, 19.86], [8.01, 8.35, 20.0], [7.59, 13.47, 21.21], [10.98, 15.96, 21.32], [2.11, 9.17, 21.31], [9.81, 13.36, 21.31], [10.13, 11.24, 21.46], [4.22, 15.4, 21.54], [3.4, 11.65, 21.55], [7.89, 11.32, 21.56], [5.44, 13.57, 21.64], [4.26, 9.57, 21.83], [2.28, -0.02, 22.86], [10.1, 14.84, 22.92], [7.91, 14.64, 22.91], [5.52, 10.75, 23.16], [4.4, 12.56, 23.09], [4.5, 0.0, 23.09], [3.24, 14.29, 23.28], [9.73, 10.57, 23.47], [7.62, 10.3, 23.32], [3.58, 8.49, 23.55], [7.44, 8.16, 46.91], [8.42, 5.37, 45.28], [6.62, 6.3, 44.05], [9.25, 7.22, 44.05], [7.44, 8.15, 42.81], [8.42, 5.36, 41.28], [7.44, 8.15, 39.2], [8.42, 5.36, 37.68], [6.61, 6.29, 36.48], [9.24, 7.22, 36.48], [7.44, 8.15, 35.27], [8.42, 5.36, 33.75], [7.44, 8.15, 31.68], [8.42, 5.36, 30.19], [6.62, 6.28, 28.96], [9.24, 7.2, 28.96], [7.44, 8.11, 27.75], [8.4, 5.3, 26.07], [9.08, 11.87, 46.91], [10.06, 9.08, 45.28], [8.26, 10.01, 44.05], [2.02, 10.94, 44.05], [9.08, 11.87, 42.81], [10.06, 9.08, 41.28], [9.08, 11.86, 39.2], [10.06, 9.08, 37.68], [8.26, 10.01, 36.48], [2.02, 10.94, 36.48], [9.08, 11.87, 35.27], [10.06, 9.08, 33.75], [9.08, 11.86, 31.68], [10.07, 9.07, 30.15], [8.28, 10.0, 28.93], [2.04, 10.92, 28.92], [9.11, 11.85, 27.73], [10.07, 8.92, 26.2], [3.82, 10.01, 46.91], [4.81, 7.23, 45.28], [3.01, 8.15, 44.05], [5.63, 9.08, 44.05], [3.82, 10.01, 42.81], [4.81, 7.22, 41.28], [3.82, 10.01, 39.2], [4.81, 7.22, 37.68], [3.0, 8.15, 36.48], [5.63, 9.08, 36.48], [3.82, 10.01, 35.27], [4.81, 7.22, 33.75], [3.82, 10.01, 31.68], [4.81, 7.21, 30.15], [3.01, 8.14, 28.95], [5.64, 9.07, 28.93], [3.84, 9.97, 27.71], [4.83, 7.13, 26.19], [10.72, 15.59, 46.91], [2.84, 12.8, 45.28], [9.9, 13.73, 44.05], [3.66, 14.66, 44.05], [10.72, 15.58, 42.81], [2.84, 12.79, 41.28], [10.72, 15.58, 39.2], [2.84, 12.8, 37.68], [9.9, 13.72, 36.48], [3.66, 14.65, 36.48], [10.72, 15.58, 35.27], [2.84, 12.79, 33.75], [10.72, 15.58, 31.68], [2.86, 12.79, 30.12], [9.93, 13.73, 28.9], [3.66, 14.66, 28.89], [10.71, 15.63, 27.71], [2.97, 12.63, 26.07], [5.47, 13.73, 46.91], [6.45, 10.94, 45.28], [4.65, 11.87, 44.05], [7.28, 12.8, 44.05], [5.47, 13.73, 42.81], [6.45, 10.94, 41.28], [5.47, 13.72, 39.2], [6.45, 10.94, 37.68], [4.64, 11.87, 36.48], [7.27, 12.79, 36.48], [5.47, 13.72, 35.27], [6.45, 10.94, 33.75], [5.47, 13.72, 31.68], [6.46, 10.93, 30.14], [4.67, 11.85, 28.91], [7.29, 12.79, 28.93], [5.49, 13.73, 27.74], [6.6, 10.91, 26.14], [0.54, 2.58, 46.91], [4.48, 16.51, 45.28], [8.59, 0.72, 44.05], [2.35, 1.65, 44.05], [0.54, 2.58, 42.81], [4.48, 16.51, 41.28], [0.54, 2.58, 39.2], [4.48, 16.51, 37.68], [8.59, 0.72, 36.48], [2.35, 1.65, 36.48], [0.54, 2.58, 35.27], [4.48, 16.51, 33.75], [0.54, 2.58, 31.68], [4.48, 16.51, 30.14], [8.57, 0.71, 28.95], [2.33, 1.65, 28.95], [0.51, 2.59, 27.75], [4.47, 16.63, 26.1], [4.15, 0.72, 46.91], [8.09, 14.66, 45.28], [6.29, 15.59, 44.05], [8.92, 16.51, 44.05], [4.15, 0.72, 42.81], [8.09, 14.65, 41.28], [4.15, 0.72, 39.2], [8.09, 14.65, 37.68], [6.29, 15.58, 36.48], [8.91, 16.51, 36.48], [4.15, 0.72, 35.27], [8.09, 14.65, 33.75], [4.15, 0.72, 31.68], [8.11, 14.65, 30.13], [6.29, 15.59, 28.93], [8.91, 16.52, 28.93], [4.15, 0.75, 27.73], [8.1, 14.66, 26.14], [2.18, 6.3, 46.91], [3.17, 3.51, 45.28], [1.36, 4.44, 44.05], [3.99, 5.37, 44.05], [2.18, 6.3, 42.81], [3.17, 3.5, 41.28], [2.18, 6.29, 39.2], [3.17, 3.51, 37.68], [1.36, 4.43, 36.48], [3.99, 5.36, 36.48], [2.18, 6.29, 35.27], [3.17, 3.5, 33.75], [2.18, 6.29, 31.68], [3.15, 3.5, 30.17], [1.34, 4.43, 28.97], [3.98, 5.35, 28.97], [2.18, 6.26, 27.75], [3.03, 3.58, 26.13], [5.8, 4.44, 46.91], [6.78, 1.65, 45.28], [4.98, 2.58, 44.05], [7.6, 3.51, 44.05], [5.79, 4.44, 42.81], [6.78, 1.65, 41.28], [5.8, 4.43, 39.2], [6.78, 1.65, 37.68], [4.97, 2.58, 36.48], [7.6, 3.51, 36.48], [5.79, 4.43, 35.27], [6.78, 1.65, 33.75], [5.8, 4.43, 31.68], [6.77, 1.65, 30.16], [4.95, 2.58, 28.97], [7.59, 3.52, 28.98], [5.78, 4.43, 27.75], [6.71, 1.79, 26.18]], "largest_force_eV_per_A": 0.023}, "notes_on_the_results": {"known_limit": "Where our DFT code holds a lanthanide's 4f shell in the core, it uses pslibrary's PAW files with an added f projector. That projector was set by agreement with VASP, so a repeat in VASP isn't wholly independent. "}, "run_times": ["structure search with the learned potential PET-MAD and D3 (362 atoms): 386 s on 16 vCPUs (Intel Xeon).", "r²SCAN+rVV10 potentials and edges of a bulk crystal in our DFT code (40 atoms): 13 s on 16 vCPUs (AMD EPYC).", "HSE06 band edges of a bulk crystal in our DFT code (40 atoms): 102 s on 60 vCPUs (AMD EPYC).", "r²SCAN+rVV10 potentials and edges of a bulk crystal in our DFT code (6 atoms): 11 s on 16 vCPUs (AMD EPYC).", "HSE06 band edges of a bulk crystal in our DFT code (6 atoms): 23 s on 16 vCPUs (AMD EPYC).", "r²SCAN+rVV10 relaxation of a slab in our DFT code, 3 runs (362 atoms): 1,424 to 4,885 s each on 60 vCPUs (AMD EPYC, Intel Xeon).", "r²SCAN+rVV10 single point of a slab in our DFT code, 2 runs (362 atoms): 1,773 to 2,080 s each on 60 vCPUs (Intel Xeon).", "r²SCAN+rVV10 relaxation of a slab in our DFT code, 2 runs (200 atoms): 2,108 to 3,222 s each on 16 vCPUs (AMD EPYC, Intel Xeon).", "r²SCAN+rVV10 single point of a slab in our DFT code, 2 runs (200 atoms): 971 to 1,573 s each on 16 vCPUs (AMD EPYC, Intel Xeon).", "r²SCAN+rVV10 relaxation of a slab in our DFT code (162 atoms): 412 s on 16 vCPUs (Intel Xeon).", "r²SCAN+rVV10 single point of a slab in our DFT code (162 atoms): 280 s on 16 vCPUs (Intel Xeon)."]}